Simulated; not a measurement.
{"series": "Pairs of Li on a site of Al with a defect on a site of Al in wurtzite AlN, at the charge 0", "what_changes": "the partner", "about": "These values are gathered from the members' own records, and the series may have further members that aren't given here. A pair of members is compared in the methods that have both. The methods disagree on it if two put it in opposite orders, each by more than any stated margin, and it's otherwise too close to tell if one is within that margin. Signs are counted likewise. A percentage is null where the mean size is within the margin. Agreement between methods doesn't show that they're right.", "quantities": [{"quantity": "the relaxation volume, in Å³", "methods_and_checks": ["Plane-wave PAW DFT, from supercells' stresses, with each method on its own lattice. Against measurements, and as a share of their mean size, HSE06 missed the volumes of 12 dopants in Si, Ge, GaAs and diamond by 20% on average, the pressure shifts of 16 levels in Si, Ge, GaAs and InP by 19%, and the traceless dipoles of 6 defects in Si and diamond by 26%, with every clear sign right. Most of those levels' shifts are largely the band's own. No other host was checked, and so no oxide or nitride."], "members": [{"member": "B on a site of Al", "HSE06": -5.9, "DD-r²SCAN": -5.6, "r²SCAN": -6.2}, {"member": "Be on a site of Al", "HSE06": 0.2, "DD-r²SCAN": 0.6, "r²SCAN": -0.2}, {"member": "Ca on a site of Al", "HSE06": 13.9, "DD-r²SCAN": 13.7, "r²SCAN": 13.8}, {"member": "Ge on a site of Al", "HSE06": 3.6, "DD-r²SCAN": 3.5, "r²SCAN": 3.4}, {"member": "Hf on a site of Al", "HSE06": 10.4, "DD-r²SCAN": 10.4, "r²SCAN": 10.2}, {"member": "Mg on a site of Al", "HSE06": 9.3, "DD-r²SCAN": 9.4, "r²SCAN": 8.8}, {"member": "Si on a site of Al", "HSE06": -0.5, "DD-r²SCAN": -0.4, "r²SCAN": -0.7}, {"member": "Ti on a site of Al", "HSE06": 5.9, "DD-r²SCAN": 6.0, "r²SCAN": 5.8}, {"member": "Zn on a site of Al", "HSE06": 8.2, "DD-r²SCAN": 8.3, "r²SCAN": 7.3}], "agreement": {"margin": 0.7, "all methods": {"on_each_member's_sign": {"agree": 7, "disagree": 0, "too_close_to_tell": 2}, "on_each_pair's_order": {"agree": 35, "disagree": 0, "too_close_to_tell": 1}}, "DD-r²SCAN against HSE06": {"on_each_member's_sign": {"agree": 7, "disagree": 0, "too_close_to_tell": 2}, "on_each_pair's_order": {"agree": 35, "disagree": 0, "too_close_to_tell": 1}, "mean_difference": 0.0889, "mean_absolute_difference_as_percent_of_the_mean_size": 2.4, "mean_absolute_difference_in_changes_between_members_as_percent_of_their_mean_size": 2.8}, "r²SCAN against HSE06": {"on_each_member's_sign": {"agree": 7, "disagree": 0, "too_close_to_tell": 2}, "on_each_pair's_order": {"agree": 35, "disagree": 0, "too_close_to_tell": 1}, "mean_difference": -0.322, "mean_absolute_difference_as_percent_of_the_mean_size": 5.0, "mean_absolute_difference_in_changes_between_members_as_percent_of_their_mean_size": 3.6}}}]}